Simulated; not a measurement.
{"material": "I4/mmm Sr₂TiO₄(001) on I4/m Ba₂CaWO₆(110)", "family": "junctions of semiconductors and insulators", "design": {"substrate": "Ba2CaWO6", "film": "Sr2TiO4", "fit": 1}, "method": "One abrupt interface between two stoichiometric slabs in vacuum, at 0 K, with the film strained to the substrate. Indices are on the axes of each space group's standard setting. Each crystal was relaxed beforehand in r²SCAN+rVV10 in VASP. The learned potential PET-MAD ranked its faces and endings, and with D3 chose the arrangement, and but for magnetic metals and some other magnets set the film's thinning and inner displacements and each slab's far face, which DFT holds as they are. r²SCAN+rVV10 in our DFT code (PAW, 480 eV, dipole correction) relaxed up to 6 Å on each side of the interface, and the same atoms of each slab alone, for up to three pairs of endings. The values are those of the pair with the highest work of separation less the cost of its two cuts, which is the potential's less what the bare slabs gain in DFT. Band edges are those of the unstrained bulk crystals in HSE06, plus any spin–orbit shift from r²SCAN in VASP, lined up by the atoms' potentials in each slab's middle, and followed to the interface along any field there.", "check_against_measurements": {"summary": "The valence offsets were compared with published measurements on 103 pairs, whatever face was measured, and the conduction offsets on 40, many of them derived from measured gaps. They were 0.91 and 0.93 eV off (root mean square). Half of the valence offsets were within 0.38 eV, but 19 missed by over 1 eV, and the worst by 3.9 eV. Sorted afterwards, those with a face that is said to be made neutral by a partly filled plane, or with a warning of a field, did no better than predicting no change, and those with a gap of over 6 eV were about 1.2 eV off. The work and the dipole are unchecked. About a fifth of the library was added after this comparison: most of its magnets, ordered alloys and semimetals, every crystal of over 24 atoms, and those with Pr, Nd or a noble gas.", "properties": {"valence offset": {"bar": "missed, with a mean error in a change of 0.92 eV, against a bar of 0.35 and 1.76 for predicting no change", "least_change_taken_as_resolved": "0.95 eV"}, "conduction offset": {"bar": "missed, with a mean error in a change of 0.70 eV, against a bar of 0.35 and 1.42 for predicting no change", "least_change_taken_as_resolved": "0.95 eV"}}}, "known_limit": "Our DFT code often warns that a k-mesh, which is shifted off Γ, lacks the crystal's symmetry. For 107 bulk crystals with that warning, the HSE06 gaps were within 0.1 eV of VASP's. Its effect on the slabs is untested.", "warnings": ["Nothing tests how far the two crystals would react in time, or whether this interface could be grown. Other faces, endings or oxygen contents can give very different values."], "caution": "Some of these results are doubtful; see the notes after them.", "substrate": {"formula": "Ba2CaWO6", "space_group": "I4/m", "lattice_lengths_A": [5.925, 5.925, 8.382], "face": "(110)", "cells_in_the_ending": 1, "outer_planes_before_relaxing": "CaWO₄, Ba₂O at 2.1 Å, O at 2.3 Å", "on_the_relaxed_bare_face": "each element's outermost atom lies at a depth of 0.0 Å for Ca, 0.1 Å for O, 0.4 Å for W and 2.2 Å for Ba", "hse06_gap_eV": 4.25, "r2scan_rvv10_gap_without_spin_orbit_coupling_eV": 3.27, "spin_orbit_coupling_included": true, "bare_ionisation_energy_eV": 6.34, "bare_electron_affinity_eV": 2.1}, "film": {"formula": "Sr2TiO4", "space_group": "I4/mmm", "lattice_lengths_A": [3.881, 3.881, 12.579], "face": "(001)", "cells_in_the_ending": 1, "outer_planes_before_relaxing": "SrO, TiO₂ at 2.0 Å", "on_the_relaxed_bare_face": "each element's outermost atom lies at a depth of 0.0 Å for O, 0.1 Å for Sr and 2.0 Å for Ti", "note": "The lattice lengths are the unstrained crystal's, and the bare levels the strained film's.", "hse06_gap_eV": 3.53, "r2scan_rvv10_gap_without_spin_orbit_coupling_eV": 2.43, "spin_orbit_coupling_included": true, "bare_ionisation_energy_eV": 4.6, "bare_electron_affinity_eV": 1.07}, "fit": "5 cells of Sr₂TiO₄(001) on 2 of Ba₂CaWO₆(110), with [120] along [1-10], in 70.2 Å² and 205 atoms; the film is strained by −3.4% and −3.5% in the plane and +2.5% along its normal", "values": {"valence_offset_eV": 0.44, "conduction_offset_eV": -0.27, "work_of_separation_J_per_m2": 1.05, "shortest_distance_across_A": 1.91, "interface_dipole_eV": -1.3, "alignment": "straddling (type I), with the lower conduction edge in Sr₂TiO₄ and the higher valence edge in Sr₂TiO₄"}, "standard_errors": {}, "definitions": {"valence_offset_eV": "The film's valence edge less the substrate's.", "conduction_offset_eV": "The film's conduction edge less the substrate's.", "work_of_separation_J_per_m2": "The energy to part the interface into two relaxed slabs, with the film still strained.", "shortest_distance_across_A": "The shortest distance between an atom of the substrate and one of the film.", "interface_dipole_eV": "How far joining raises the film's levels against the substrate's, from where a common vacuum level puts them."}, "search": ["the learned potential PET-MAD, with D3's dispersion, relaxed 32 placings of 2 pairs of endings, and has a work of separation of 1.07 J/m² for this one", "Ba₂CaWO₆ ends, before relaxing and in one cell of its face, in CaWO₄, Ba₂O at 2.1 Å, O at 2.3 Å", "Sr₂TiO₄ ends, before relaxing and in one cell of its face, in SrO, TiO₂ at 2.0 Å"], "other_endings": ["in the same DFT with Ba₂CaWO₆ ending in Ba₂O, O at 0.3 Å, CaWO₄ at 2.3 Å, which ranks 0.39 J/m² behind: valence offset +0.50 eV, conduction offset −0.21 eV, dipole −0.17 eV and work of separation 0.67 J/m², with a bare ionisation energy of 5.28 eV for Ba₂CaWO₆ and Sr–O nearest across (its joined cell's furthest atom, of Ba, moved 0.57 Å)"], "bonding": "shortest distance across 1.91 Å (O–W, the film's atom first); contacts within 1.17 times their covalent radii and 0.7 Å of both atoms' shortest: O–W 1.4 per nm² at 1.91 Å, Sr–O 8.5 per nm² at 2.57–3.03 Å, O–Ca 2.8 per nm² at 2.62–2.65 Å, Sr–Ca 2.8 per nm² at 3.11–3.16 Å, Sr–W 1.4 per nm² at 3.22 Å", "structure": {"cell_A": [[5.924, 5.926, 0.0], [-5.928, 5.926, 0.0], [0.0, 0.0, 51.84]], "symbols": "O Ba Ba O O Ca W O O O O Ba Ba O O Ca W O O O O Ba Ba O O Ca W O O O O Ba Ba O O Ca W O O O O Ba Ba O O Ca W O O O O Ba Ba O O Ca W O O O O Ba Ba O O Ca W O O O O Ba Ba O O Ca W O O O O Ba Ba O O Ca W O O O O Ba Ba O O Ca W O O O O Sr Ti O O Sr O O Sr Ti O O Sr O O Sr Ti O O Sr O O Sr Ti O O Sr O O Sr Ti O O Sr O O Sr Ti O O Sr O O Sr Ti O O Sr O O Sr Ti O O Sr O O Sr Ti O O Sr O O Sr Ti O O Sr O O Sr Ti O O Sr O O Sr Ti O O Sr O O Sr Ti O O Sr O O Sr Ti O O Sr O O Sr Ti O O Sr O", "substrate_atoms": 100, "positions_from_the_learned_potential_A": [[-0.32, 11.53, 6.68], [3.12, 5.89, 7.02], [-0.03, 3.13, 7.01], [-2.87, 8.98, 7.03], [1.6, 1.62, 8.84], [0.02, 5.94, 8.9], [-2.97, 8.89, 8.94], [-1.61, 7.52, 8.96], [1.61, 4.33, 8.96], [-1.6, 10.23, 9.1], [-3.05, 8.8, 10.87], [0.0, 2.97, 11.08], [2.96, 5.93, 11.08], [-5.88, 5.97, 11.23], [-1.36, 10.49, 13.09], [-2.97, 8.89, 13.14], [-0.0, 5.93, 13.14], [1.36, 4.57, 13.14], [-1.36, 7.28, 13.14], [-4.57, 7.28, 13.2], [-0.04, 11.81, 15.06], [2.96, 5.93, 15.24], [-0.0, 2.96, 15.24], [-2.93, 8.93, 15.41], [-4.32, 7.53, 17.28], [-0.0, 5.93, 17.33], [-2.97, 8.89, 17.33], [-1.61, 7.53, 17.33], [1.6, 4.32, 17.33], [-1.61, 10.25, 17.39], [-3.0, 8.85, 19.25], [-0.0, 2.96, 19.43], [2.96, 5.93, 19.43], [-5.89, 5.96, 19.6], [4.51, 4.58, 21.47], [-2.97, 8.87, 21.5], [-0.02, 5.89, 21.53], [1.34, 4.51, 21.53], [-1.34, 7.29, 21.56], [-4.58, 7.26, 21.62], [5.72, 5.98, 23.47], [2.93, 5.81, 23.58], [0.18, 2.93, 23.66], [-2.98, 8.84, 23.84], [1.52, 1.57, 25.75], [5.7, 5.94, 25.76], [-2.92, 8.73, 25.81], [-1.62, 7.35, 25.61], [1.78, 4.31, 25.84], [-1.49, 10.01, 25.81], [-0.32, 5.6, 6.68], [-2.8, 5.89, 7.02], [-0.03, 9.06, 7.01], [-2.87, 3.05, 7.03], [1.6, 7.55, 8.84], [-5.91, 5.94, 8.9], [2.96, 8.89, 8.94], [4.31, 7.52, 8.96], [-4.31, 4.33, 8.96], [-1.6, 4.31, 9.1], [2.87, 8.8, 10.87], [0.0, 8.89, 11.08], [-2.96, 5.93, 11.08], [0.05, 5.97, 11.23], [-1.36, 4.57, 13.09], [2.96, 8.89, 13.14], [-5.93, 5.93, 13.14], [1.35, 10.49, 13.14], [4.56, 7.28, 13.14], [1.36, 7.28, 13.2], [-0.04, 5.89, 15.06], [-2.96, 5.93, 15.24], [-0.0, 8.89, 15.24], [-2.93, 3.0, 15.41], [1.6, 7.53, 17.28], [-5.93, 5.93, 17.33], [-2.96, 2.96, 17.33], [-1.61, 1.6, 17.33], [-4.32, 4.32, 17.33], [-1.61, 4.32, 17.39], [2.92, 8.85, 19.25], [-0.0, 8.89, 19.43], [-2.96, 5.93, 19.43], [0.04, 5.96, 19.6], [-1.4, 4.6, 21.34], [2.93, 8.89, 21.43], [5.88, 5.94, 21.52], [1.28, 10.48, 21.59], [4.55, 7.3, 21.44], [1.37, 7.23, 21.64], [-0.07, 5.73, 23.47], [-2.99, 6.05, 23.62], [-0.15, 8.9, 23.61], [-2.52, 3.26, 23.57], [1.65, 7.65, 25.19], [0.2, 6.0, 25.72], [-2.98, 3.13, 25.28], [4.13, 7.7, 25.86], [1.5, 10.23, 25.38], [-1.85, 4.41, 26.02], [-3.84, 4.76, 45.16], [3.27, 8.32, 45.03], [-3.84, 4.76, 43.17], [1.49, 8.91, 43.16], [-2.06, 4.17, 43.16], [3.27, 8.32, 41.25], [-3.84, 4.76, 41.12], [3.27, 8.32, 38.75], [-3.84, 4.76, 38.62], [3.27, 8.32, 36.71], [-2.06, 4.17, 36.71], [1.49, 8.91, 36.72], [-3.84, 4.76, 34.81], [3.27, 8.31, 34.68], [-3.8, 4.76, 32.33], [3.25, 8.31, 32.12], [-3.87, 4.75, 30.17], [1.48, 8.89, 30.18], [-2.07, 4.18, 30.26], [3.44, 8.25, 28.34], [4.72, 5.96, 28.26], [-0.28, 3.57, 45.16], [0.9, 1.21, 45.03], [-0.28, 3.58, 43.17], [-0.88, 1.8, 43.16], [1.49, 2.98, 43.16], [0.9, 1.21, 41.25], [-0.28, 3.58, 41.12], [0.9, 1.2, 38.75], [-0.28, 3.58, 38.62], [0.9, 1.2, 36.71], [1.5, 2.98, 36.71], [-0.87, 1.8, 36.72], [-0.28, 3.58, 34.81], [0.9, 1.2, 34.68], [-0.26, 3.56, 32.34], [0.83, 1.18, 32.18], [-0.28, 3.6, 30.25], [-0.86, 1.8, 30.3], [1.56, 3.0, 30.27], [0.98, 1.35, 28.37], [-3.96, 4.8, 28.31], [0.9, 7.13, 45.16], [2.09, 4.77, 45.03], [0.9, 7.13, 43.17], [0.31, 5.35, 43.16], [2.68, 6.54, 43.16], [2.09, 4.76, 41.25], [0.9, 7.13, 41.12], [2.09, 4.76, 38.75], [0.9, 7.13, 38.62], [2.09, 4.76, 36.71], [2.68, 6.54, 36.71], [0.31, 5.35, 36.72], [0.9, 7.13, 34.81], [2.09, 4.76, 34.68], [0.88, 7.18, 32.27], [2.06, 4.88, 32.16], [0.86, 7.12, 30.09], [0.33, 5.37, 30.38], [2.69, 6.54, 30.11], [2.09, 4.78, 28.33], [-2.81, 8.51, 27.72], [4.46, 5.94, 45.16], [-0.28, 9.51, 45.03], [4.46, 5.95, 43.17], [3.86, 4.17, 43.16], [0.31, 11.28, 43.16], [-0.28, 9.5, 41.25], [4.46, 5.95, 41.12], [-0.28, 9.5, 38.75], [4.46, 5.95, 38.62], [-0.28, 9.5, 36.71], [0.31, 11.28, 36.71], [3.87, 4.17, 36.72], [4.46, 5.95, 34.81], [-0.28, 9.5, 34.68], [4.38, 5.92, 32.29], [-0.18, 9.51, 32.17], [4.5, 5.92, 30.19], [3.9, 4.12, 30.13], [0.32, 11.29, 30.44], [-0.32, 9.43, 28.12], [0.78, 6.95, 28.15], [-2.66, 8.31, 45.16], [-1.47, 5.95, 45.03], [-2.66, 8.32, 43.17], [-3.25, 6.54, 43.16], [-0.88, 7.72, 43.16], [-1.47, 5.95, 41.25], [-2.66, 8.32, 41.12], [-1.47, 5.94, 38.75], [-2.65, 8.32, 38.62], [-1.47, 5.94, 36.71], [-0.87, 7.72, 36.71], [-3.25, 6.54, 36.72], [-2.65, 8.32, 34.81], [-1.47, 5.94, 34.68], [-2.58, 8.3, 32.34], [-1.45, 5.86, 32.17], [-2.63, 8.32, 30.52], [-3.24, 6.59, 30.15], [-0.93, 7.72, 30.05], [-1.67, 5.87, 28.21], [-0.24, 3.63, 28.38]], "relaxed_positions_A": [[-0.32, 11.53, 6.68], [3.12, 5.89, 7.02], [-0.03, 3.13, 7.01], [-2.87, 8.98, 7.03], [1.6, 1.62, 8.84], [0.02, 5.94, 8.9], [-2.97, 8.89, 8.94], [-1.61, 7.52, 8.96], [1.61, 4.33, 8.96], [-1.6, 10.23, 9.1], [-3.05, 8.8, 10.87], [0.0, 2.97, 11.08], [2.96, 5.93, 11.08], [-5.88, 5.97, 11.23], [-1.36, 10.49, 13.09], [-2.97, 8.89, 13.14], [-0.0, 5.93, 13.14], [1.36, 4.57, 13.14], [-1.36, 7.28, 13.14], [-4.57, 7.28, 13.2], [-0.04, 11.81, 15.06], [2.96, 5.93, 15.24], [-0.0, 2.96, 15.24], [-2.93, 8.93, 15.41], [-4.32, 7.53, 17.28], [-0.0, 5.93, 17.33], [-2.97, 8.89, 17.33], [-1.61, 7.53, 17.33], [1.6, 4.32, 17.33], [-1.61, 10.25, 17.39], [-3.0, 8.85, 19.25], [-0.0, 2.96, 19.43], [2.96, 5.93, 19.43], [-5.89, 5.96, 19.6], [4.51, 4.58, 21.46], [-2.97, 8.87, 21.51], [-0.03, 5.89, 21.53], [1.33, 4.51, 21.51], [-1.34, 7.29, 21.55], [-4.58, 7.26, 21.61], [5.71, 5.98, 23.47], [2.93, 5.8, 23.59], [0.18, 2.93, 23.68], [-2.98, 8.84, 23.83], [1.52, 1.58, 25.74], [5.69, 5.94, 25.78], [-2.91, 8.73, 25.81], [-1.62, 7.35, 25.59], [1.79, 4.31, 25.83], [-1.49, 10.01, 25.79], [-0.32, 5.6, 6.68], [-2.8, 5.89, 7.02], [-0.03, 9.06, 7.01], [-2.87, 3.05, 7.03], [1.6, 7.55, 8.84], [-5.91, 5.94, 8.9], [2.96, 8.89, 8.94], [4.31, 7.52, 8.96], [-4.31, 4.33, 8.96], [-1.6, 4.31, 9.1], [2.87, 8.8, 10.87], [0.0, 8.89, 11.08], [-2.96, 5.93, 11.08], [0.05, 5.97, 11.23], [-1.36, 4.57, 13.09], [2.96, 8.89, 13.14], [-5.93, 5.93, 13.14], [1.35, 10.49, 13.14], [4.56, 7.28, 13.14], [1.36, 7.28, 13.2], [-0.04, 5.89, 15.06], [-2.96, 5.93, 15.24], [-0.0, 8.89, 15.24], [-2.93, 3.0, 15.41], [1.6, 7.53, 17.28], [-5.93, 5.93, 17.33], [-2.96, 2.96, 17.33], [-1.61, 1.6, 17.33], [-4.32, 4.32, 17.33], [-1.61, 4.32, 17.39], [2.92, 8.85, 19.25], [-0.0, 8.89, 19.43], [-2.96, 5.93, 19.43], [0.04, 5.96, 19.6], [-1.4, 4.6, 21.33], [2.93, 8.89, 21.45], [5.88, 5.94, 21.53], [1.28, 10.48, 21.59], [4.54, 7.3, 21.43], [1.36, 7.23, 21.63], [-0.07, 5.73, 23.46], [-2.99, 6.05, 23.62], [-0.16, 8.9, 23.61], [-2.49, 3.29, 23.57], [1.65, 7.65, 25.15], [0.21, 6.02, 25.75], [-2.98, 3.14, 25.27], [4.12, 7.69, 25.84], [1.49, 10.23, 25.35], [-1.86, 4.41, 26.03], [-3.84, 4.76, 45.16], [3.27, 8.32, 45.03], [-3.84, 4.76, 43.17], [1.5, 8.91, 43.16], [-2.06, 4.16, 43.16], [3.27, 8.32, 41.25], [-3.84, 4.76, 41.12], [3.28, 8.31, 38.75], [-3.83, 4.76, 38.61], [3.28, 8.31, 36.71], [-2.06, 4.16, 36.71], [1.5, 8.9, 36.71], [-3.83, 4.76, 34.81], [3.28, 8.31, 34.67], [-3.8, 4.76, 32.33], [3.25, 8.31, 32.13], [-3.87, 4.75, 30.17], [1.48, 8.88, 30.18], [-2.06, 4.18, 30.26], [3.45, 8.25, 28.34], [4.73, 5.96, 28.25], [-0.28, 3.57, 45.16], [0.91, 1.21, 45.03], [-0.28, 3.57, 43.17], [-0.87, 1.79, 43.16], [1.5, 2.98, 43.16], [0.91, 1.2, 41.25], [-0.28, 3.57, 41.12], [0.91, 1.2, 38.75], [-0.28, 3.57, 38.61], [0.91, 1.2, 36.71], [1.5, 2.98, 36.71], [-0.87, 1.79, 36.71], [-0.28, 3.57, 34.81], [0.91, 1.2, 34.67], [-0.26, 3.55, 32.35], [0.83, 1.18, 32.19], [-0.27, 3.59, 30.25], [-0.86, 1.79, 30.3], [1.56, 2.99, 30.28], [0.99, 1.35, 28.38], [-3.96, 4.79, 28.3], [0.9, 7.13, 45.16], [2.09, 4.76, 45.03], [0.9, 7.13, 43.17], [0.31, 5.35, 43.16], [2.68, 6.53, 43.16], [2.09, 4.76, 41.25], [0.9, 7.13, 41.12], [2.09, 4.76, 38.75], [0.91, 7.13, 38.61], [2.09, 4.76, 36.71], [2.68, 6.53, 36.71], [0.31, 5.35, 36.71], [0.91, 7.13, 34.81], [2.09, 4.76, 34.67], [0.89, 7.17, 32.26], [2.06, 4.86, 32.17], [0.87, 7.12, 30.1], [0.33, 5.36, 30.37], [2.69, 6.54, 30.11], [2.09, 4.78, 28.34], [-2.8, 8.51, 27.71], [4.46, 5.94, 45.16], [-0.28, 9.5, 45.03], [4.46, 5.94, 43.17], [3.87, 4.16, 43.16], [0.31, 11.27, 43.16], [-0.28, 9.5, 41.25], [4.46, 5.94, 41.12], [-0.28, 9.5, 38.75], [4.46, 5.94, 38.61], [-0.28, 9.5, 36.71], [0.31, 11.27, 36.71], [3.87, 4.16, 36.71], [4.46, 5.94, 34.81], [-0.28, 9.5, 34.67], [4.39, 5.91, 32.29], [-0.18, 9.51, 32.17], [4.5, 5.91, 30.19], [3.9, 4.12, 30.13], [0.33, 11.29, 30.43], [-0.3, 9.43, 28.14], [0.78, 6.95, 28.13], [-2.65, 8.31, 45.16], [-1.47, 5.95, 45.03], [-2.65, 8.31, 43.17], [-3.24, 6.53, 43.16], [-0.87, 7.72, 43.16], [-1.47, 5.95, 41.25], [-2.65, 8.31, 41.12], [-1.46, 5.94, 38.75], [-2.65, 8.31, 38.61], [-1.46, 5.94, 36.71], [-0.87, 7.72, 36.71], [-3.24, 6.53, 36.71], [-2.65, 8.31, 34.81], [-1.46, 5.94, 34.67], [-2.57, 8.3, 32.34], [-1.45, 5.86, 32.18], [-2.63, 8.32, 30.53], [-3.23, 6.59, 30.16], [-0.92, 7.72, 30.05], [-1.66, 5.86, 28.23], [-0.23, 3.62, 28.38]], "largest_force_eV_per_A": 0.03}, "notes_on_the_results": {"warnings": ["In the slab of Sr₂TiO₄, the elements' potentials have shifted from the bulk's by amounts that differ by 0.39 eV, and their mean places its edges.", "The crystals have begun to react or mix, and the values include that. These atoms have lost at least half of their shortest bonds to their own crystal, and are bonded to the other: 1 O of Sr₂TiO₄ (from Ti to W)."]}, "run_times": ["structure search with the learned potential PET-MAD and D3 (205 atoms): 544 s on 16 vCPUs (AMD EPYC).", "r²SCAN+rVV10 potentials and edges of a bulk crystal in our DFT code, 2 runs (7 to 10 atoms): 4 to 16 s each on 16 vCPUs (AMD EPYC, Intel Xeon).", "HSE06 band edges of a bulk crystal in our DFT code, 2 runs (7 to 10 atoms): 5 to 11 s each on 16 vCPUs (AMD EPYC).", "r²SCAN+rVV10 relaxation of a slab in our DFT code, 5 runs (100 to 205 atoms): 34 to 711 s each on 16 vCPUs (AMD EPYC, Intel Xeon).", "r²SCAN+rVV10 single point of a slab in our DFT code, 2 runs (205 atoms): 221 to 851 s each on 60 vCPUs (AMD EPYC, Intel Xeon).", "r²SCAN+rVV10 single point of a slab in our DFT code, 3 runs (100 to 105 atoms): 74 to 88 s each on 16 vCPUs (AMD EPYC, Intel Xeon)."]}